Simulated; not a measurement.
{"capacitor": "A film of wurtzite Al₀.₆₇Sc₀.₃₃N (0001), 8 cation planes thick, at the polar bulk's lattice, between Pt(111) electrodes, polarised upwards, with one added N atom in the layer of cation plane 4", "model": "It's a periodic stack at 0 K, which starts as one domain with abrupt, coherent interfaces, though the search may move their outermost anions. One slab of the electrode joins the film's top to the next image's bottom, which shorts the capacitor. The cell's area is 55.3 Å², each plane has 6 of the film's cations, and the electrodes are strained onto it. The alloy is one ordered arrangement, with the same composition in every layer, and its rarer cations in zigzag chains of neighbours across the film, so its gap can differ from a random alloy's. Unless a change is named, the film starts stoichiometric, in whole bilayers. Polarisation is counted from the flat, layered form's, so it points to the metal-polar face.", "method": "Plane-wave PAW DFT in VASP 6.6.1 at 520 eV, with 3 irreducible k-points, Gaussian smearing of 0.15 eV and no spin. For each face the learned potential PET-MAD proposed structures, from a basin-hopping search of the registry and the outermost atoms' places, at one orientation of the electrode. Where it found several low ones, they were ranked by three DFT steps each, in a film of 6 cation planes whose middle was held as in the bulk. The whole stack's atoms and its third cell vector were then relaxed in r²SCAN+rVV10, with PET-MAD proposing the steps. Every other method is a single point on that structure. In that relaxed stack PET-MAD tried 24 places for the atom. After three DFT steps its best starts had 0.00 eV and 0.02 eV over the one that was relaxed in r²SCAN+rVV10, as a neutral cell. The defect repeats every 55 Å² (1.8×10¹⁴ cm⁻²), with its nearest image 5.6 Å away. A defect can trade electrons with the electrodes, and a charged one is then a sheet of charge, which can cost more than a dilute one would. The N comes from N₂ at 0 K, with no zero-point energy or correction of the molecule's binding. Where atoms took each other's sites, the defect is given where it ended. The bands' shifts are those of the electrostatic potential at the cations. A barrier is the distance from the Fermi level to the film's band edge, extrapolated to its outermost cations along the straight line of the electrostatic potential at its middle's atoms, whose slope is the field. In a polar (001) fluorite that line is fitted with a tail from each face, which falls to 31% a plane, so its field is the one that the middle would have without the faces' distortions. r²SCAN+rVV10's edges are those of a crystal that repeats the film's middle, on a Γ-centred mesh and without spin–orbit coupling. A layer's offset is null where it lacks a fifth or more of the bulk's anions.", "known_errors": "These energies have no measured values to be checked against. Faces of nearly the same energy can have very different barriers, and the search can miss a lower one. Between HfO₂, Hf₀.₅Zr₀.₅O₂ and ZrO₂ on one electrode, beyond the usual shift between those films, 30% of the barriers differed by over 0.25 eV (14% of their mean), and the worst by 2.5 eV, which can reverse the change on switching. So such a difference may come from the face that was found, and not from the film or electrode.", "numerical_checks": "The relaxation took 9 DFT points, and left a largest force of 0.020 eV/Å. A single point with spin ended with moments of up to 0.20 µB, on Pt, and an energy 0.059 eV a cell lower.", "the_film's_bulk": {"lattice": "stress-free", "atoms_in_its_cell": 12, "that_cell's_r²SCAN+rVV10_edges_A": [5.636, 5.657, 4.96], "angles_deg": [90.0, 90.0, 119.9], "gaps_eV": {"r²SCAN+rVV10": 3.28, "PBEsol": 2.8, "LDA": 2.75, "RPBE": 2.94, "TASK": 3.93, "HSE06": 4.2}, "the_polar_phase's_r²SCAN+rVV10_polarisation_across_the_film_uC_per_cm2": 106.3, "its_PBEsol_optical_permittivity": 5.7}, "the_electrodes": {"crystal": "fcc Pt", "face": "Pt(111)", "r²SCAN+rVV10_bulk_a_b_c_A": [3.935, 3.935, 3.935], "principal_strains_to_fit_the_film_percent": [1.8, 1.3], "atomic_planes": 5, "atoms_in_its_first_plane": {"Pt": 8}}, "energy_to_make_it_eV": {"r²SCAN+rVV10": 3.13, "PBEsol": 2.91, "LDA": 2.46, "RPBE": 3.75, "the_methods_agree_in_sign": "yes", "PBEsol_on_a_finer_k-mesh": 2.9, "r²SCAN+rVV10_with_spin": 3.09}, "without_the_defect": {"outcome": "It stays polar, with 102% of the bulk's polarisation across its middle.", "r²SCAN+rVV10_barriers_at_the_bottom_and_top_eV": {"for_electrons": [1.89, 2.22], "for_holes": [1.45, 1.12]}, "r²SCAN+rVV10_upward_field_MV_per_cm": 1.9}, "r²SCAN+rVV10_surroundings": {"the_moved_or_added_atom": {"height_above_the_bottom_cation_plane_A": 7.08, "its_nearest_atoms_A": "N 1.43; Al 1.85; Al 2.03; Sc 2.14; Sc 2.37; N 2.60; N 2.74; Sc 2.82", "Bader_charge_e": -1.34}, "electrons_that_the_electrode's_own_atoms_gain_at_the_bottom_and_top_by_Bader": [-0.08, -0.09], "cation_planes_from_the_bottom": {"height_A": [0.0, 2.53, 5.05, 7.54, 10.0, 12.47, 14.95, 17.48], "cations'_offset_above_their_layer's_anions_A": [0.47, 0.56, 0.56, 0.52, 0.48, 0.48, 0.49, 0.54], "that_offset_in_the_bulk_A": [0.5, 0.5, 0.5, 0.5, 0.5, 0.5, 0.5, 0.5], "states_at_the_Fermi_level_per_eV_and_cation": [0.023, 0.0047, 0.012, 0.066, 0.009, 0.0018, 0.011, 0.017], "cations'_mean_Bader_charge_e": [2.23, 2.23, 2.23, 2.23, 2.23, 2.23, 2.23, 2.19], "that_offset_without_the_defect_A": [0.44, 0.52, 0.52, 0.51, 0.51, 0.51, 0.51, 0.56], "the_defect's_shift_of_the_bands_against_the_Fermi_level_eV": [0.14, 0.29, 0.35, 0.45, 0.28, 0.25, 0.12, 0.05]}}, "r²SCAN+rVV10_structure": {"formula": "Sc16N49Al32Pt40", "cell_A": [[5.636, 0.0, 0.0], [0.0, 9.81, 0.0], [1.595, -0.781, 31.496]], "only_these_atoms_are_printed": "those within 4.5 Å of the defect", "atoms_x_y_z_A": "N 1.85 6.71 4.43; N 1.90 3.20 4.44; N 4.93 4.92 4.65; Al 2.89 1.71 5.01; Al 2.86 8.18 5.01; Al 0.10 3.22 5.03; Al 0.06 6.64 5.03; Sc 2.82 4.96 5.16; N 0.19 2.95 6.88; N 0.00 6.85 6.89; N 2.97 1.72 6.90; N 2.88 8.12 6.91; N 1.90 5.08 7.08; N 3.22 4.59 7.36; Sc 5.21 4.87 7.50; Al 1.92 3.11 7.56; Al 1.71 6.86 7.56; Al 4.71 1.67 7.57; Al 4.62 8.19 7.58; N 1.83 6.78 9.42; N 1.83 3.11 9.43; N 4.99 4.94 9.72; Sc 2.85 4.93 9.73; Al 0.09 3.23 10.07; Al 0.08 6.64 10.07; Al 2.88 8.17 10.08"}, "run_times": ["r²SCAN+rVV10 relaxation of the film's bulk crystal in VASP (12 atoms): 1,844 s on 32 vCPUs (AMD EPYC).", "r²SCAN+rVV10, PBEsol, LDA, RPBE, TASK band edges of the film's bulk crystal in VASP (12 atoms): 82 s on 32 vCPUs (Intel Xeon).", "HSE06 band edges of the film's bulk crystal in VASP (12 atoms): 927 s on 32 vCPUs (AMD EPYC).", "r²SCAN+rVV10 Berry phases and PBEsol optical permittivity of the film's bulk crystal in VASP (12 atoms): 672 s on 32 vCPUs (AMD EPYC).", "r²SCAN+rVV10 relaxation of an electrode's bulk crystal in VASP (4 atoms): 309 s on 16 vCPUs (AMD EPYC).", "r²SCAN+rVV10 relaxation and single points of a molecule in VASP (2 atoms): 178 s on 16 vCPUs (AMD EPYC).", "search for an interface's structure with the learned potential PET-MAD, 2 runs (88 atoms): 387 to 503 s each on 32 vCPUs (AMD EPYC, Intel Xeon).", "first relaxation of a capacitor with the learned potential PET-MAD, 7 runs (112 to 136 atoms): 14 to 24 s each on 8 vCPUs (AMD EPYC).", "r²SCAN+rVV10 relaxation of a capacitor in VASP, with steps from PET-MAD, 10 runs (112 to 137 atoms): 1,285 to 3,100 s each on 32 vCPUs (AMD EPYC, Intel Xeon).", "search for a defect's site with the learned potential PET-MAD (136 atoms): 191 s on 32 vCPUs (AMD EPYC).", "r²SCAN+rVV10 single point of a capacitor in VASP, with Bader charges by critic2, 2 runs (136 to 137 atoms): 1,056 to 1,344 s each on 32 vCPUs (AMD EPYC, Intel Xeon).", "PBEsol, LDA, RPBE single points of a capacitor in VASP, 2 runs (136 to 137 atoms): 996 to 1,249 s each on 32 vCPUs (AMD EPYC, Intel Xeon).", "PBEsol single point of a capacitor in VASP, 2 runs (136 to 137 atoms): 908 to 1,068 s each on 32 vCPUs (AMD EPYC).", "r²SCAN+rVV10 single point of a capacitor with spin in VASP, 2 runs (136 to 137 atoms): 2,199 to 4,445 s each on 32 vCPUs (Intel Xeon).", "TASK single point of a capacitor in VASP (136 atoms): 928 s on 32 vCPUs (Intel Xeon).", "r²SCAN+rVV10 band edges and Berry phase of a crystal that repeats the film's middle in VASP (12 atoms): 83 s on 32 vCPUs (AMD EPYC)."]}